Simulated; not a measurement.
{"material": "amorphous Al₆₄Si₃₆ oxide", "family": "silicate, aluminate and oxynitride glasses", "design": {"Al": 64, "Mg": 0, "Sr": 0, "La": 0, "Y": 0, "Sc": 0, "Ta": 0, "Ti": 0, "nitrogen": 0}, "nominal_atomic_percent": {"Al": 23.88, "Si": 13.43, "O": 62.69}, "method": "One small cell of this glass, which a learned potential quenched from the melt. r²SCAN in the DFT code relaxed the atoms without spin, in a cell whose volume the potential had set, and HSE06 was run on the result. A gap lies between a cell's highest filled and lowest empty levels at Γ, so tail and defect states count. The formation energy is from the elements' crystals and O₂ and N₂ molecules, with no correction. The quench is many orders of magnitude faster than any real melt's, and the glass has no hydrogen or pores, so a deposited film may be denser or lighter. This composition may crystallise or unmix when it is really melted.", "check_against_measurements": "None of these values has been checked against measurements.", "atoms_in_the_cell": {"Al": 20, "O": 52, "Si": 11}, "shows_crystalline_order": false, "formation_energy_ev_per_atom": -3.022, "r2scan_gap_ev": 4.288, "hse06_gap_ev": 5.398, "relaxation": {"converged": true, "steps": 6, "energy_change_ev": -0.098, "largest_force_left_ev_per_angstrom": 0.038}, "structure_from_the_learned_potential": {"cubic_cell_side_angstrom": 10.208, "positions_angstrom": {"Al": [[2.347, 5.783, 3.08], [4.718, 7.617, 8.189], [7.51, 2.599, 9.444], [6.144, 2.131, 6.707], [2.534, 8.78, 5.95], [7.273, 7.09, 7.08], [5.987, 4.985, 5.354], [9.759, 4.113, 2.719], [7.193, 7.752, 1.228], [9.53, 9.271, 6.346], [9.365, 2.143, 7.597], [3.446, 5.174, 0.194], [5.464, 5.276, 2.363], [8.989, 5.205, 10.008], [5.943, 9.913, 10.144], [0.709, 9.898, 8.503], [2.064, 2.726, 3.146], [7.907, 6.535, 4.153], [4.744, 2.323, 9.501], [0.415, 2.618, 0.027]], "O": [[7.915, 7.81, 2.826], [5.953, 3.62, 2.492], [6.194, 6.208, 0.995], [5.897, 9.19, 1.624], [1.619, 2.15, 1.435], [2.029, 4.536, 9.728], [9.08, 1.978, 9.693], [3.834, 1.271, 0.336], [8.876, 5.371, 3.396], [3.274, 7.363, 6.958], [6.417, 0.501, 6.179], [6.285, 1.466, 9.983], [2.031, 5.021, 7.083], [5.417, 1.148, 3.22], [2.303, 9.75, 1.739], [5.715, 8.998, 4.297], [5.875, 8.132, 6.747], [1.735, 7.185, 2.289], [9.999, 5.464, 8.605], [2.063, 8.79, 4.296], [4.851, 2.403, 7.806], [0.612, 3.043, 8.372], [8.553, 6.881, 0.144], [7.749, 0.044, 3.122], [1.423, 0.832, 9.624], [6.475, 6.43, 8.487], [1.393, 1.655, 4.303], [4.894, 4.084, 10.031], [9.672, 2.542, 5.94], [10.172, 9.12, 2.7], [8.61, 8.06, 7.709], [9.809, 4.084, 0.896], [5.932, 3.151, 5.114], [9.494, 0.158, 4.858], [7.362, 4.402, 9.76], [8.765, 8.143, 5.032], [9.537, 0.376, 7.613], [1.081, 9.066, 6.918], [3.917, 9.792, 6.123], [4.895, 9.05, 9.119], [3.72, 5.413, 1.935], [7.558, 9.001, 10.057], [3.694, 3.018, 3.611], [6.084, 5.935, 3.847], [7.593, 2.602, 7.658], [9.395, 2.496, 3.292], [4.333, 6.302, 9.404], [7.46, 5.882, 5.859], [2.824, 5.988, 4.729], [0.092, 8.719, 9.591], [1.322, 4.338, 3.018], [4.683, 5.265, 6.451]], "Si": [[1.539, 8.698, 2.787], [10.014, 1.757, 4.597], [3.192, 5.834, 6.27], [8.847, 9.145, 3.63], [1.136, 4.608, 8.354], [6.173, 9.958, 3.069], [5.939, 5.438, 9.687], [8.83, 8.194, 9.364], [5.253, 2.694, 3.589], [2.371, 0.803, 0.759], [5.454, 9.478, 5.853]]}}, "structure_relaxed_by_dft": {"cubic_cell_side_angstrom": 10.208, "positions_angstrom": {"Al": [[2.333, 5.788, 3.091], [4.735, 7.636, 8.179], [7.498, 2.595, 9.418], [6.136, 2.136, 6.69], [2.549, 8.785, 5.948], [7.281, 7.088, 7.055], [5.975, 4.985, 5.343], [9.744, 4.108, 2.735], [7.217, 7.753, 1.233], [9.558, 9.275, 6.331], [9.376, 2.125, 7.601], [3.447, 5.216, 0.201], [5.463, 5.271, 2.352], [8.994, 5.189, 10.015], [5.971, 9.913, 10.136], [0.703, 9.868, 8.503], [2.066, 2.735, 3.16], [7.885, 6.537, 4.129], [4.732, 2.325, 9.495], [0.376, 2.603, 0.05]], "O": [[7.907, 7.833, 2.838], [5.986, 3.626, 2.467], [6.205, 6.214, 0.99], [5.909, 9.204, 1.618], [1.577, 2.142, 1.432], [2.011, 4.599, 9.761], [9.063, 1.963, 9.663], [3.803, 1.312, 0.346], [8.839, 5.38, 3.347], [3.292, 7.363, 6.958], [6.416, 0.51, 6.152], [6.272, 1.471, 9.972], [2.041, 5.025, 7.114], [5.402, 1.144, 3.203], [2.311, 9.758, 1.76], [5.657, 9.002, 4.288], [5.889, 8.143, 6.731], [1.719, 7.186, 2.285], [9.987, 5.439, 8.601], [2.048, 8.787, 4.308], [4.864, 2.419, 7.807], [0.633, 3.035, 8.421], [8.574, 6.867, 0.163], [7.737, 0.059, 3.186], [1.429, 0.786, 9.621], [6.468, 6.431, 8.465], [1.431, 1.624, 4.292], [4.887, 4.105, 10.025], [9.745, 2.522, 5.963], [10.16, 9.104, 2.698], [8.616, 8.036, 7.716], [9.782, 4.057, 0.903], [5.929, 3.156, 5.093], [9.537, 0.148, 4.853], [7.356, 4.403, 9.733], [8.752, 8.15, 5.045], [9.529, 0.35, 7.623], [1.096, 9.053, 6.929], [3.917, 9.807, 6.165], [4.913, 9.071, 9.109], [3.72, 5.424, 1.942], [7.575, 8.978, 10.054], [3.706, 3.051, 3.574], [6.049, 5.941, 3.843], [7.603, 2.59, 7.637], [9.418, 2.501, 3.325], [4.346, 6.335, 9.413], [7.456, 5.874, 5.838], [2.799, 5.989, 4.744], [0.104, 8.678, 9.592], [1.31, 4.338, 3.024], [4.679, 5.249, 6.447]], "Si": [[1.53, 8.701, 2.793], [10.062, 1.748, 4.606], [3.187, 5.831, 6.279], [8.855, 9.169, 3.655], [1.142, 4.6, 8.376], [6.164, 9.949, 3.077], [5.929, 5.447, 9.673], [8.846, 8.164, 9.362], [5.262, 2.701, 3.56], [2.346, 0.81, 0.767], [5.442, 9.488, 5.845]]}}, "run_times": ["a learned potential's quench at 7 K/ps in LAMMPS, 4 melts to a run, 4 runs (402 atoms): 3,605 to 5,080 s each on 4 vCPUs (AMD EPYC).", "a learned potential's quench of 6 small cells in LAMMPS (83 atoms): 325 s on 4 vCPUs (AMD EPYC).", "r²SCAN relaxation, 6 runs (78 to 83 atoms): 15 to 25 s each on 16 vCPUs (AMD EPYC).", "r²SCAN single point, 6 runs (78 to 83 atoms): 5 to 13 s each on 16 vCPUs (AMD EPYC, Intel Xeon).", "HSE06 single point, 6 runs (78 to 83 atoms): 17 to 30 s each on 16 vCPUs (AMD EPYC, Intel Xeon)."]}